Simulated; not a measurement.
{"formula": "MgTeO3", "space_group": "Pnma", "property": "infrared spectrum", "method": {"name": "r²SCAN, from the harmonic vibrations at Γ and the Born charges", "program": "dft", "known_error": "In our tests of r²SCAN on 200 measured infrared and Raman lines of 41 crystals, half of the frequencies were within 1.6% and nine in ten within 7%, soft ones worst, but no intensity was compared with a measurement."}, "notes": ["By symmetry, the optical modes are 7Ag + 5B1g + 7B2g + 5B3g, seen in Raman spectra alone; 9B1u + 7B2u + 9B3u, seen in infrared spectra alone; and 8Au, seen in neither.", "Only a few kinds of bond are examined in naming a mode's motion, so it may also stretch others.", "The lines are at their harmonic, transverse frequencies. Stability away from Γ wasn't calculated. Intensities are areas, averaged over directions and for a mole of the formula as it's written. A relative one has the largest as 100, and is null where symmetry forbids the line. Brackets give the direction of the field that is absorbed. Only the main shares of the kinetic energy are given.", "The values leave out spin–orbit coupling.", "The remaining notes are on the crystal's structure and ground state.", "The gap in r²SCAN is typically 20 to 30% too narrow, by our tests."], "caution": "Some of these results are doubtful; see the notes after them.", "structure": {"cell": {"a": 5.999, "b": 7.641, "c": 5.292}, "sites": [["Mg", "4a", 0, 0, 0], ["Te", "4c", 0.009, 0.25, 0.4871], ["O", "4c", 0.4477, 0.25, 0.6604], ["O", "8d", 0.1814, 0.5672, 0.6413]], "relaxed_in": "r²SCAN", "starting_structure": "a guess, made by putting other elements into another crystal's structure, and relaxing or resizing it with learned potentials"}, "values": {"infrared_active_lines": 25, "strongest_line_cm-1": 614, "its_intensity_km_per_mol": 644, "total_intensity_km_per_mol": 3838, "highest_polar_longitudinal_frequency_cm-1": 749, "lines": [{"frequency_cm-1": 106, "symmetry": "B1u (∥ c)", "relative_intensity": 2, "raman_active": false, "kinetic_energy": "Te 69%, Mg 20%"}, {"frequency_cm-1": 107, "symmetry": "Au", "relative_intensity": null, "raman_active": false, "kinetic_energy": "Te 89%"}, {"frequency_cm-1": 120, "symmetry": "Ag", "relative_intensity": null, "raman_active": true, "kinetic_energy": "Te 89%"}, {"frequency_cm-1": 122, "symmetry": "B3u (∥ a)", "relative_intensity": 0, "raman_active": false, "kinetic_energy": "Te 68%, Mg 23%"}, {"frequency_cm-1": 139, "symmetry": "B2g", "relative_intensity": null, "raman_active": true, "kinetic_energy": "Te 87%"}, {"frequency_cm-1": 139, "symmetry": "B3g", "relative_intensity": null, "raman_active": true, "kinetic_energy": "Te 80%, O 20%"}, {"frequency_cm-1": 143, "symmetry": "B1g", "relative_intensity": null, "raman_active": true, "kinetic_energy": "Te 78%, O 22%"}, {"frequency_cm-1": 159, "symmetry": "B2u (∥ b)", "relative_intensity": 35, "raman_active": false, "kinetic_energy": "O 57%, Mg 27%, Te 16%"}, {"frequency_cm-1": 169, "symmetry": "B2g", "relative_intensity": null, "raman_active": true, "kinetic_energy": "Te 91%"}, {"frequency_cm-1": 172, "symmetry": "Ag", "relative_intensity": null, "raman_active": true, "kinetic_energy": "Te 81%, O 19%"}, {"frequency_cm-1": 207, "symmetry": "Au", "relative_intensity": null, "raman_active": false, "kinetic_energy": "O 80%, Mg 18%"}, {"frequency_cm-1": 219, "symmetry": "B2u (∥ b)", "relative_intensity": 16, "raman_active": false, "kinetic_energy": "Mg 90%"}, {"frequency_cm-1": 222, "symmetry": "B3u (∥ a)", "relative_intensity": 0, "raman_active": false, "kinetic_energy": "Mg 60%, Te 21%, O 19%"}, {"frequency_cm-1": 229, "symmetry": "B1u (∥ c)", "relative_intensity": 25, "raman_active": false, "kinetic_energy": "O 65%, Mg 19%, Te 17%"}, {"frequency_cm-1": 236, "symmetry": "Au", "relative_intensity": null, "raman_active": false, "kinetic_energy": "Mg 83%, O 16%"}, {"frequency_cm-1": 246, "symmetry": "Au", "relative_intensity": null, "raman_active": false, "kinetic_energy": "Mg 50%, O 49%"}, {"frequency_cm-1": 256, "symmetry": "Ag", "relative_intensity": null, "raman_active": true, "kinetic_energy": "O 94%"}, {"frequency_cm-1": 260, "symmetry": "B2g", "relative_intensity": null, "raman_active": true, "kinetic_energy": "O 97%"}, {"frequency_cm-1": 264, "symmetry": "B1g", "relative_intensity": null, "raman_active": true, "kinetic_energy": "O 99%"}, {"frequency_cm-1": 266, "symmetry": "B2u (∥ b)", "relative_intensity": 17, "raman_active": false, "kinetic_energy": "O 68%, Mg 31%"}, {"frequency_cm-1": 268, "symmetry": "Au", "relative_intensity": null, "raman_active": false, "kinetic_energy": "Mg 68%, O 31%"}, {"frequency_cm-1": 269, "symmetry": "B1u (∥ c)", "relative_intensity": 28, "raman_active": false, "kinetic_energy": "Mg 71%, O 19%"}, {"frequency_cm-1": 273, "symmetry": "B3u (∥ a)", "relative_intensity": 51, "raman_active": false, "kinetic_energy": "O 67%, Mg 25%"}, {"frequency_cm-1": 287, "symmetry": "B3g", "relative_intensity": null, "raman_active": true, "kinetic_energy": "O 94%"}, {"frequency_cm-1": 287, "symmetry": "B2u (∥ b)", "relative_intensity": 18, "raman_active": false, "kinetic_energy": "Mg 77%"}, {"frequency_cm-1": 293, "symmetry": "B3u (∥ a)", "relative_intensity": 11, "raman_active": false, "kinetic_energy": "Mg 55%, O 39%"}, {"frequency_cm-1": 307, "symmetry": "B1u (∥ c)", "relative_intensity": 7, "raman_active": false, "kinetic_energy": "O 67%, Mg 29%"}, {"frequency_cm-1": 309, "symmetry": "Ag", "relative_intensity": null, "raman_active": true, "kinetic_energy": "O 93%"}, {"frequency_cm-1": 309, "symmetry": "B1g", "relative_intensity": null, "raman_active": true, "kinetic_energy": "O 91%"}, {"frequency_cm-1": 311, "symmetry": "B3u (∥ a)", "relative_intensity": 0, "raman_active": false, "kinetic_energy": "Mg 52%, O 46%"}, {"frequency_cm-1": 325, "symmetry": "Au", "relative_intensity": null, "raman_active": false, "kinetic_energy": "Mg 62%, O 38%"}, {"frequency_cm-1": 331, "symmetry": "B1u (∥ c)", "relative_intensity": 1, "raman_active": false, "kinetic_energy": "Mg 65%, O 27%"}, {"frequency_cm-1": 341, "symmetry": "B1u (∥ c)", "relative_intensity": 27, "raman_active": false, "kinetic_energy": "Mg 74%, O 23%"}, {"frequency_cm-1": 355, "symmetry": "B2u (∥ b)", "relative_intensity": 5, "raman_active": false, "kinetic_energy": "Mg 50%, O 49%"}, {"frequency_cm-1": 355, "symmetry": "B3g", "relative_intensity": null, "raman_active": true, "kinetic_energy": "O 99%"}, {"frequency_cm-1": 391, "symmetry": "B2g", "relative_intensity": null, "raman_active": true, "kinetic_energy": "O 97%"}, {"frequency_cm-1": 394, "symmetry": "Ag", "relative_intensity": null, "raman_active": true, "kinetic_energy": "O 98%"}, {"frequency_cm-1": 400, "symmetry": "B1g", "relative_intensity": null, "raman_active": true, "kinetic_energy": "O 100%"}, {"frequency_cm-1": 403, "symmetry": "B1u (∥ c)", "relative_intensity": 5, "raman_active": false, "kinetic_energy": "O 84%"}, {"frequency_cm-1": 404, "symmetry": "B3u (∥ a)", "relative_intensity": 45, "raman_active": false, "kinetic_energy": "O 54%, Mg 39%"}, {"frequency_cm-1": 415, "symmetry": "B3u (∥ a)", "relative_intensity": 9, "raman_active": false, "kinetic_energy": "O 63%, Mg 29%"}, {"frequency_cm-1": 423, "symmetry": "B3g", "relative_intensity": null, "raman_active": true, "kinetic_energy": "O 97%"}, {"frequency_cm-1": 430, "symmetry": "Au", "relative_intensity": null, "raman_active": false, "kinetic_energy": "O 83%, Mg 17%"}, {"frequency_cm-1": 442, "symmetry": "B2u (∥ b)", "relative_intensity": 59, "raman_active": false, "kinetic_energy": "O 86%"}, {"frequency_cm-1": 443, "symmetry": "B2g", "relative_intensity": null, "raman_active": true, "kinetic_energy": "O 99%"}, {"frequency_cm-1": 581, "symmetry": "B2u (∥ b)", "relative_intensity": 82, "raman_active": false, "kinetic_energy": "O 93%", "motion": "stretches Te–O"}, {"frequency_cm-1": 581, "symmetry": "Au", "relative_intensity": null, "raman_active": false, "kinetic_energy": "O 93%", "motion": "stretches Te–O"}, {"frequency_cm-1": 603, "symmetry": "B3g", "relative_intensity": null, "raman_active": true, "kinetic_energy": "O 91%", "motion": "stretches Te–O"}, {"frequency_cm-1": 604, "symmetry": "B2g", "relative_intensity": null, "raman_active": true, "kinetic_energy": "O 92%", "motion": "stretches Te–O"}, {"frequency_cm-1": 610, "symmetry": "Ag", "relative_intensity": null, "raman_active": true, "kinetic_energy": "O 92%", "motion": "stretches Te–O"}, {"frequency_cm-1": 614, "symmetry": "B1u (∥ c)", "relative_intensity": 100, "raman_active": false, "kinetic_energy": "O 88%", "motion": "stretches Te–O"}, {"frequency_cm-1": 639, "symmetry": "B3u (∥ a)", "relative_intensity": 8, "raman_active": false, "kinetic_energy": "O 90%", "motion": "stretches Te–O"}, {"frequency_cm-1": 647, "symmetry": "Ag", "relative_intensity": null, "raman_active": true, "kinetic_energy": "O 93%", "motion": "stretches Te–O"}, {"frequency_cm-1": 667, "symmetry": "B1g", "relative_intensity": null, "raman_active": true, "kinetic_energy": "O 88%", "motion": "stretches Te–O"}, {"frequency_cm-1": 678, "symmetry": "B2g", "relative_intensity": null, "raman_active": true, "kinetic_energy": "O 94%", "motion": "stretches Te–O"}, {"frequency_cm-1": 680, "symmetry": "B3u (∥ a)", "relative_intensity": 40, "raman_active": false, "kinetic_energy": "O 90%", "motion": "stretches Te–O"}, {"frequency_cm-1": 715, "symmetry": "B1u (∥ c)", "relative_intensity": 3, "raman_active": false, "kinetic_energy": "O 93%", "motion": "stretches Te–O"}]}, "ground_state": {"method": "r²SCAN", "program": "dft", "energy_above_hull_meV_per_atom": 62, "magnetic_order": "none"}, "notes_on_the_results": {"notes": ["The second strongest line, at 581 cm⁻¹, is 82% as strong as the strongest, so a small error could make them change places.", "The Born charges, as means over directions and each element's atoms, are 2.30 for Mg, 4.11 for Te and −2.13 for O. A line's dipole needn't follow from the mean Born charges, since their principal values run from −3.12 to −1.37 for O.", "The remaining notes are on the crystal's structure and ground state.", "Only estimates put some other structures of this formula higher, so one may still be lower. They rest partly on a stored DFT result in the DFT code's r²SCAN+rVV10, shifted by a fit to the scale of the DFT code's r²SCAN, and partly on a structure that a learned potential relaxed, and DFT didn't."]}, "run_times": {"this_property": ["r²SCAN DFPT Γ-point phonons, permittivity and Born charges with their ground state (20 atoms, 36 k-points, further k-points of its own for the field's response): 50 s on 16 vCPUs (Intel Xeon)."]}}